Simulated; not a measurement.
{"property": "local vibrational modes of a defect", "host": "zircon, ZrSiO₄", "formula": "ZrSiO4", "defect": "P on a site of Si paired with a vacancy of Zr", "symbol": "P_Si–v_Zr", "charge": "-3", "space_group_of_the_host": "I4_1/amd", "series": ["Local modes of P on a site of Si paired with another defect, in zircon, ZrSiO₄", "Local modes of P_Si–v_Zr in zircon, ZrSiO₄, by charge", "Local modes of P_Si–v_Zr(-3) across hosts"], "method": "Every value is calculated by DFT, and not measured, in the plane-wave PAW program VASP 6.6.1, and is in the meta-GGA r²SCAN unless it's under another method's name. The cell has 96 sites, on the lattice of r²SCAN in our DFT code, with one mean-value k-point, a cutoff of 500 eV and the PAW files O_GW_new, P_GW, Si and Zr_sv_GW. Its charge has a uniform background, and its forces no correction for that. Each run began with a rough one in PBEsol, from neutral atoms, whose mismatch in charge can set off a BRMIX warning there. The form and spin that it starts from were the lowest at this charge in HSE06, in a search of many sites, shapes and spins in our DFT code, on an earlier build, in which this charge is stable for some Fermi levels. That leaves out states whose carrier spreads into the host's bands. Such a search misses a lower form in about 4% of cases. r²SCAN relaxed that start, and moved the light atom (P#1) by ±0.02 Å along three axes. The other force constants began as the perfect supercell's in r²SCAN, with guessed springs for new bonds. Those that a local mode needs were then calculated, by further moves along it, until at least 95% of it lay along calculated moves. That analysis is by our own code. To compare methods, the screened hybrid HSE06 and the GGAs PBEsol and RPBE were each set to relax the defect in that cell, and to move it there along the highest of those modes, up to three (only the highest of a degenerate set), allowing for a small change in their shape. As a check, r²SCAN did the same in a larger cell, of 180 sites. All keep that one lattice. Each method's own would change its values. There is no dispersion term, spin–orbit coupling, temperature or zero-point expansion of the lattice.", "lab_check": "For modes of heavier atoms, r²SCAN passed a check against 45 measured lines in semiconductors, with none in an oxide. It found no mode for one. Its harmonic values of the rest were 2.0% off on average and 9% at worst, and its changes between defects in one host were 8% off, with the right sign in 269 of the 270 that were over 3%. HSE06 was about 2% off, and PBEsol and RPBE 3 to 4% too low. Over both H and heavier atoms, 45 isotope shifts were 4.6% off. Most of the measured lines were read in abstracts, reviews and tables, and no mode in a gap of the host's bands was among them.", "known_error": "In 95 defects in oxides, nitrides and other crystals with wide gaps, a cell of about twice this size changed local modes by 0.5% on average and 2.6% at most, but for one that relaxed otherwise. A 2×2×2 k-mesh changed those of about 120 defects by 0.2% on average and 3% at most. Harder PAW files at 950 eV changed 115 defects' modes by 0.5% on average and 7% at most. Moving every atom changed three defects' by at most 0.2%. A mode near a band's edge can count as local in one cell and not in another, and one can be missed if it's weakly localised, above all in a gap, or if it lies mostly on a displaced neighbour. Under 1,000 cm⁻¹ HSE06's values, which come from its forces, are now and then rough. ", "definitions": "A local mode here lies outside the perfect crystal's phonon bands (over 1% above their top, or in a gap and 2.5% clear of them), and has at least 30% of its kinetic energy on the light atoms and their neighbours. The defect's other atoms may have modes of their own, which are given apart, and only where they were calculated and lie over 2% above the bands. The point group is that of the atoms within about 3 Å of the defect, to 0.05 Å. Modes that it makes degenerate are given as one, at their mean, since the cell's shape and its k-points can split them, and can lower the point group too. Wavenumbers are harmonic unless they're called anharmonic, and are for each element's commonest isotope. Whether a mode shows in infrared absorption or Raman scattering isn't calculated. A light atom's force constants and own wavenumbers are with every other atom held, along its three principal axes, and aren't lines of a spectrum. Its quartiles are those of the wavenumbers among which its kinetic energy along that axis is shared once all atoms move. Inside the host's bands these are rough, since they rest mostly on the perfect crystal's force constants, and are no sharp lines. A small v is a vacancy.", "structure_in_r²SCAN": {"shape": "One P lies on a 4-fold site of Si, with 4 O at 1.50 to 1.57 Å. An 8-fold site of Zr is empty, 3.01 Å from the P.", "point_group": "C2v", "atoms_Å": {"P#1": "0.000 0.000 0.000", "O#2": "-1.255 0.000 0.819", "O#3": "1.255 0.000 0.819", "O#4": "0.000 -1.182 -1.039", "O#5": "0.000 1.182 -1.039"}, "largest_force_left_eV/Å": 0.002}, "electrons_in_r²SCAN": {"net_spin_μB": 0, "least_gap_within_one_spin_at_the_k_point_eV": 4.77, "energies_of_other_net_spins_above_it_unrelaxed_eV": {"2 μB": 4.97}}, "top_of_the_host's_phonon_bands_in_r²SCAN": "1104 cm⁻¹, from the force constants of a perfect cell of 180 sites. Those lack the long-range field of the longest longitudinal optical waves, which may lie higher, or in a gap. Without that field a gap among the optical bands can also close, and a mode in it then isn't listed.", "local_modes": [{"r²SCAN_wavenumber_cm⁻¹": 1196, "degeneracy": 1, "lies": "8% above the host's phonon bands", "shares_of_its_kinetic_energy": {"P#1": 0.37, "O#3": 0.26, "O#2": 0.26}, "moves_for_a_longest_of_1": {"P#1": "-0.85 0.00 0.00", "O#2": "0.84 0.00 -0.53", "O#3": "0.85 0.00 0.53"}, "changes_of_bonds_with_those_moves": {"P#1–O#3": 1.71, "P#1–O#2": -1.7}, "direction_of_P#1's_move": "90° from the c axis", "by_method_cm⁻¹": {"r²SCAN": 1196, "HSE06": 1204, "PBEsol": 1170, "RPBE": 1176, "r²SCAN in the larger cell": 1202}, "methods'_range_as_%_of_their_mean": 2.8}, {"r²SCAN_wavenumber_cm⁻¹": 1143, "degeneracy": 1, "lies": "4% above the host's phonon bands, but so near them that the longest longitudinal optical waves, which the cell lacks, may reach it", "shares_of_its_kinetic_energy": {"O#2": 0.31, "O#3": 0.31, "P#1": 0.2}, "moves_for_a_longest_of_1": {"P#1": "0.00 0.00 -0.58", "O#2": "-0.85 0.00 0.52", "O#3": "0.85 0.00 0.52", "O#4": "0.00 0.05 0.05", "O#5": "0.00 -0.05 0.05"}, "changes_of_bonds_with_those_moves": {"P#1–O#3": 1.31, "P#1–O#2": 1.32, "P#1–O#5": -0.46, "P#1–O#4": -0.45}, "direction_of_P#1's_move": "0° from the c axis", "by_method_cm⁻¹": {"r²SCAN": 1143, "HSE06": 1150, "PBEsol": 1115, "RPBE": 1127, "r²SCAN in the larger cell": 1145}, "methods'_range_as_%_of_their_mean": 3.0}], "light_atoms_in_r²SCAN": [{"atom": "P#1", "neighbours_Å": {"O#3": 1.498, "O#2": 1.498, "O#5": 1.574, "O#4": 1.574}, "principal_axes": [{"axis": "-1.00 0.00 0.00", "force_constant_eV/Å²": 78.8, "own_wavenumber_cm⁻¹": 832, "quartiles_cm⁻¹": [370, 580, 1200]}, {"axis": "0.00 0.00 -1.00", "force_constant_eV/Å²": 64.3, "own_wavenumber_cm⁻¹": 751, "quartiles_cm⁻¹": [330, 640, 990]}, {"axis": "0.00 1.00 0.00", "force_constant_eV/Å²": 46.1, "own_wavenumber_cm⁻¹": 636, "quartiles_cm⁻¹": [330, 550, 880]}]}], "bonds_by_method_Å": {"mean from P#1 to O#3 and O#2": {"r²SCAN": 1.498, "HSE06": 1.498, "PBEsol": 1.509, "RPBE": 1.509, "r²SCAN in the larger cell": 1.498}}, "host_crystal": {"primitive_cell_Å": ["3.3114 3.3114 2.9940", "-3.3114 -3.3114 2.9940", "3.3114 -3.3114 -2.9940"], "supercell_matrices": {"96 sites": [[2, 0, 0], [0, 2, 0], [0, 0, 2]]}}, "run_times": ["r²SCAN relaxation, force constants and local modes, in VASP, in the small cell (95 atoms): 6,068 s on 16 vCPUs (AMD EPYC).", "HSE06 relaxation and displacements, in VASP, in the small cell (95 atoms): 4,155 s on 32 vCPUs (Intel Xeon).", "PBEsol relaxation and displacements, in VASP, in the small cell (95 atoms): 476 s on 16 vCPUs (AMD EPYC).", "RPBE relaxation and displacements, in VASP, in the small cell (95 atoms): 656 s on 16 vCPUs (Intel Xeon).", "r²SCAN relaxation and displacements, in VASP, in the main cell (179 atoms): 6,936 s on 16 vCPUs (AMD EPYC).", "r²SCAN single point at another spin, in VASP, in the small cell (95 atoms): 485 s on 16 vCPUs (AMD EPYC)."]}